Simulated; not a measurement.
{"formula": "Ba2InAlO5", "space_group": "Imma", "property": "Bader charges", "method": {"name": "r²SCAN, with Bader's analysis of the density", "program": "our DFT code", "known_error": "In our tests on over 100 crystals, our DFT code's and VASP's mean charges of an element differed by 0.01 e in the median, and by about 0.3 e at most, in perchlorates, where our DFT code's match a calculation with all the electrons."}, "notes": ["Sites are numbered by element in the order of the structure's list, and are given only where an element's atoms differ by 0.05 e or more.", "A Bader charge is not an oxidation state: in a salt it's usually smaller, and in an alloy it also counts how the atoms share the space.", "Our own script averages the atoms' charges, and gives any maximum of the density on a bond between two like atoms of a non-metal or metalloid to those atoms.", "The remaining notes are on the crystal's structure and ground state.", "The gap of an oxide of Zn, Cd, In or tetravalent Sn in r²SCAN is often half the real one."], "caution": "The crystal's structure or ground state is in some doubt; see the notes after the results.", "structure": {"cell": {"a": 5.86, "b": 15.33, "c": 6.135}, "sites": [["Ba", "8h", 0, 0.1199, 0.5138], ["In", "4a", 0, 0, 0], ["Al", "4e", 0, 0.25, 0.0803], ["O", "4c", 0.25, 0.25, 0.25], ["O", "8g", 0.25, 0.0098, 0.25], ["O", "8h", 0, 0.1504, 0.9407]], "relaxed_in": "r²SCAN", "starting_structure": "a guess, made by putting other elements into another crystal's structure, and relaxing or resizing it with learned potentials"}, "values": {"mean_charges_e": {"Ba": 1.56, "In": 1.94, "Al": 2.54, "O": -1.52}, "charges_of_unlike_sites_e": {"O1": -1.69, "O2": -1.38, "O3": -1.58}, "mean_basin_volumes_Å3": {"Ba": 23.2, "In": 11.4, "Al": 3.6, "O": 15.3}}, "ground_state": {"method": "r²SCAN", "program": "our DFT code", "energy_above_hull_meV_per_atom": 0, "magnetic_order": "none"}, "notes_on_the_results": {"notes": ["The remaining notes are on the crystal's structure and ground state.", "Learned potentials relaxed some other structures of this formula and put them higher, and DFT didn't calculate them, so one may still be lower."]}, "run_times": {"this_property": ["Our DFT code, r²SCAN single point with Bader charges (18 atoms, 147 k-points): 32 s on 4 vCPUs (AMD EPYC)."]}}